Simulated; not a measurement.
{"material": "Pnma Li₃PO₄(100) on P2₁2₁2₁ Ag₂GeO₃(011)", "family": "junctions of semiconductors and insulators", "design": {"substrate": "Ag2GeO3", "film": "Li3PO4", "fit": 1}, "method": "One abrupt interface between two stoichiometric slabs in vacuum, at 0 K, with the film strained to the substrate. Indices are on the axes of each space group's standard setting. Each crystal was relaxed beforehand in r²SCAN+rVV10 in VASP. The learned potential PET-MAD ranked its faces and endings, and with D3 chose the arrangement, and but for magnetic metals and some other magnets set the film's thinning and inner displacements and each slab's far face, which DFT holds as they are. r²SCAN+rVV10 in our DFT code (PAW, 480 eV, dipole correction) relaxed up to 6 Å on each side of the interface, and the same atoms of each slab alone, for up to three pairs of endings. The values are those of the pair with the highest work of separation less the cost of its two cuts, which is the potential's less what the bare slabs gain in DFT. Band edges are those of the unstrained bulk crystals in HSE06, plus any spin–orbit shift from r²SCAN in VASP, lined up by the atoms' potentials in each slab's middle, and followed to the interface along any field there.", "check_against_measurements": {"summary": "The valence offsets were compared with published measurements on 103 pairs, whatever face was measured, and the conduction offsets on 40, many of them derived from measured gaps. They were 0.91 and 0.93 eV off (root mean square). Half of the valence offsets were within 0.38 eV, but 19 missed by over 1 eV, and the worst by 3.9 eV. Sorted afterwards, those with a face that is said to be made neutral by a partly filled plane, or with a warning of a field, did no better than predicting no change, and those with a gap of over 6 eV were about 1.2 eV off. The work and the dipole are unchecked. About a fifth of the library was added after this comparison: most of its magnets, ordered alloys and semimetals, every crystal of over 24 atoms, and those with Pr, Nd or a noble gas.", "properties": {"valence offset": {"bar": "missed, with a mean error in a change of 0.92 eV, against a bar of 0.35 and 1.76 for predicting no change", "least_change_taken_as_resolved": "0.95 eV"}, "conduction offset": {"bar": "missed, with a mean error in a change of 0.70 eV, against a bar of 0.35 and 1.42 for predicting no change", "least_change_taken_as_resolved": "0.95 eV"}}}, "warnings": ["Only those faces of Li₃PO₄ that have small cells were tried, so it may have one of lower energy.", "Nothing tests how far the two crystals would react in time, or whether this interface could be grown. Other faces, endings or oxygen contents can give very different values."], "caution": "Some of these results are doubtful; see the notes after them.", "substrate": {"formula": "Ag2GeO3", "space_group": "P2_12_12_1", "lattice_lengths_A": [4.652, 6.931, 10.489], "face": "(011)", "cells_in_the_ending": 1, "outer_planes_before_relaxing": "Ag, AgO at 0.6 Å, O₂ at 1.1 Å, Ag at 1.4 Å (the cut goes through a plane of Ag₂, and leaves it partly filled, with Ag)", "on_the_relaxed_bare_face": "each element's outermost atom lies at a depth of 0.0 Å for Ag, 0.1 Å for O and 1.0 Å for Ge", "hse06_gap_eV": 1.24, "r2scan_rvv10_gap_without_spin_orbit_coupling_eV": 0.4, "spin_orbit_coupling_included": true, "bare_ionisation_energy_eV": 6.29, "bare_electron_affinity_eV": 5.05}, "film": {"formula": "Li3PO4", "space_group": "Pnma", "lattice_lengths_A": [10.405, 6.064, 4.876], "face": "(100)", "cells_in_the_ending": 1, "outer_planes_before_relaxing": "Li₂O₂, LiPO at 0.8 Å, O at 1.2 Å, LiO at 2.4 Å", "on_the_relaxed_bare_face": "each element's outermost atom lies at a depth of 0.0 Å for O, 0.0 Å for Li and 0.7 Å for P", "note": "The lattice lengths are the unstrained crystal's, and the bare levels the strained film's.", "hse06_gap_eV": 7.96, "r2scan_rvv10_gap_without_spin_orbit_coupling_eV": 6.7, "spin_orbit_coupling_included": false, "bare_ionisation_energy_eV": 7.32, "bare_electron_affinity_eV": -0.65}, "fit": "2 cells of Li₃PO₄(100) on 1 of Ag₂GeO₃(011), with [001] along [100], in 58.5 Å² and 224 atoms; the film is strained by +3.7% and −4.6% in the plane and −0.3% along its normal", "values": {"valence_offset_eV": -1.59, "conduction_offset_eV": 5.13, "work_of_separation_J_per_m2": 0.83, "shortest_distance_across_A": 1.97, "interface_dipole_eV": -0.56, "alignment": "straddling (type I), with the lower conduction edge in Ag₂GeO₃ and the higher valence edge in Ag₂GeO₃"}, "standard_errors": {}, "definitions": {"valence_offset_eV": "The film's valence edge less the substrate's.", "conduction_offset_eV": "The film's conduction edge less the substrate's.", "work_of_separation_J_per_m2": "The energy to part the interface into two relaxed slabs, with the film still strained.", "shortest_distance_across_A": "The shortest distance between an atom of the substrate and one of the film.", "interface_dipole_eV": "How far joining raises the film's levels against the substrate's, from where a common vacuum level puts them."}, "search": ["the learned potential PET-MAD, with D3's dispersion, relaxed 48 placings of 3 pairs of endings, and has a work of separation of 0.93 J/m² for this one", "Ag₂GeO₃ ends, before relaxing and in one cell of its face, in Ag, AgO at 0.6 Å, O₂ at 1.1 Å, Ag at 1.4 Å (the cut goes through a plane of Ag₂, and leaves it partly filled, with Ag)", "Li₃PO₄ ends, before relaxing and in one cell of its face, in Li₂O₂, LiPO at 0.8 Å, O at 1.2 Å, LiO at 2.4 Å"], "other_endings": ["in the same DFT with Ag₂GeO₃ ending in Ag, Ag at 0.5 Å, O at 1.2 Å, O₂ at 1.6 Å (the cut goes through a plane of Ag₂, and leaves it partly filled, with Ag), which ranks 0.07 J/m² behind: valence offset −1.84 eV, conduction offset +4.88 eV, dipole −0.05 eV and work of separation 0.79 J/m², with a bare ionisation energy of 5.53 eV for Ag₂GeO₃ and Li–O nearest across (its joined cell's furthest atom, of Ag, moved 0.97 Å; less sure, for a rearranged bare slab)", "in the same DFT with Ag₂GeO₃ ending in Ag, Ag at 0.5 Å, O at 1.2 Å, O₂ at 1.6 Å (the cut goes through a plane of Ag₂, and leaves it partly filled, with Ag), which ranks 0.11 J/m² behind: valence offset −1.85 eV, conduction offset +4.87 eV, dipole −0.03 eV and work of separation 0.74 J/m², with a bare ionisation energy of 5.50 eV for Ag₂GeO₃ and Li–O nearest across (its joined cell's furthest atom, of Ag, moved 1.09 Å)"], "bonding": "shortest distance across 1.97 Å (Li–O, the film's atom first); contacts within 1.17 times their covalent radii and 0.7 Å of both atoms' shortest: Li–O 5.1 per nm² at 1.97–2.01 Å, O–Ag 3.4 per nm² at 2.32–2.43 Å, Li–Ag 1.7 per nm² at 2.64 Å, P–Ag 1.7 per nm² at 2.74 Å", "structure": {"cell_A": [[4.652, 0.0, 0.0], [0.0, 12.572, 0.0], [0.0, 0.0, 56.0]], "symbols": "Ag Ag O O O Ag Ge O Ag O Ge O O Ge O Ag O Ge Ag O O O Ag Ag Ag Ag O O O Ag Ge O Ag O Ge O O Ge O Ag O Ge Ag O O O Ag Ag Ag Ag O O O Ag Ge O Ag O Ge O O Ge O Ag O Ge Ag O O O Ag Ag Ag Ag O O O Ag Ge O Ag O Ge O O Ge O Ag O Ge Ag O O O Ag Ag Li Li O O O P Li O O Li P O O O Li Li Li Li O O O P Li O O Li P O O O Li Li Li Li O O O P Li O O Li P O O O Li Li Li Li O O O P Li O O Li P O O O Li Li Li Li O O O P Li O O Li P O O O Li Li Li Li O O O P Li O O Li P O O O Li Li Li Li O O O P Li O O Li P O O O Li Li Li Li O O O P Li O O Li P O O O Li Li", "substrate_atoms": 96, "positions_from_the_learned_potential_A": [[0.37, 7.54, 6.84], [4.45, 2.34, 6.95], [4.19, 12.02, 6.94], [1.03, 9.47, 7.05], [0.35, 5.51, 7.04], [2.63, 0.51, 7.75], [0.16, 10.71, 7.87], [3.23, 3.9, 8.28], [2.47, 7.94, 8.36], [1.3, 1.93, 8.58], [4.41, 5.2, 8.62], [1.28, 11.47, 9.07], [3.65, 9.9, 9.01], [2.09, 3.23, 9.44], [3.69, 6.48, 9.58], [4.49, 0.91, 9.98], [0.92, 4.5, 9.8], [2.45, 10.63, 10.1], [0.42, 7.95, 10.44], [2.88, 2.67, 10.87], [3.24, 11.9, 11.01], [1.73, 9.46, 11.15], [2.41, 6.06, 11.46], [1.9, 0.74, 11.96], [4.23, 3.88, 11.99], [0.09, 11.12, 12.45], [3.96, 7.63, 12.68], [0.93, 5.25, 13.01], [0.69, 2.04, 13.13], [2.75, 9.23, 13.41], [0.11, 6.58, 13.8], [3.37, 0.17, 14.06], [2.24, 3.74, 14.11], [1.4, 10.7, 14.27], [4.55, 1.42, 14.54], [1.29, 7.52, 14.76], [3.61, 5.85, 14.97], [2.22, 11.95, 15.19], [3.72, 2.67, 15.45], [4.56, 9.64, 15.62], [1.04, 0.63, 15.67], [2.43, 6.79, 15.93], [0.42, 4.15, 16.32], [3.01, 11.34, 16.59], [3.25, 8.12, 16.72], [1.64, 5.74, 17.05], [2.41, 2.25, 17.28], [1.9, 9.49, 17.74], [4.23, 0.06, 17.77], [0.09, 7.3, 18.23], [3.96, 3.81, 18.46], [0.93, 1.43, 18.79], [0.69, 10.79, 18.92], [2.75, 5.41, 19.19], [0.11, 2.76, 19.58], [3.37, 8.92, 19.84], [2.24, 12.49, 19.89], [1.4, 6.88, 20.06], [4.55, 10.17, 20.32], [1.29, 3.7, 20.54], [3.61, 2.03, 20.75], [2.22, 8.13, 20.97], [3.72, 11.42, 21.24], [4.56, 5.81, 21.4], [1.04, 9.38, 21.45], [2.43, 2.97, 21.71], [0.42, 0.33, 22.1], [3.01, 7.51, 22.37], [3.25, 4.3, 22.5], [1.64, 1.92, 22.83], [2.41, 11.0, 23.06], [1.9, 5.67, 23.52], [4.23, 8.81, 23.55], [0.03, 3.48, 24.05], [4.18, 0.02, 24.35], [1.04, 10.11, 24.53], [0.56, 6.84, 24.78], [2.61, 1.41, 24.87], [0.27, 11.44, 25.39], [3.19, 5.0, 25.7], [2.22, 8.51, 25.66], [1.28, 2.91, 25.86], [4.41, 6.21, 26.18], [1.43, 12.2, 26.51], [3.74, 10.59, 26.4], [2.08, 4.15, 26.83], [3.65, 7.47, 27.13], [4.2, 1.89, 26.99], [0.85, 5.36, 27.29], [2.67, 11.43, 27.56], [0.36, 9.09, 27.93], [2.88, 3.57, 28.23], [3.45, 0.18, 28.35], [2.19, 10.14, 28.59], [2.02, 7.02, 28.57], [1.62, 1.6, 28.56], [1.05, 6.49, 49.1], [1.06, 3.44, 49.1], [2.91, 6.25, 49.16], [2.92, 3.68, 49.16], [0.29, 4.97, 48.47], [3.39, 4.97, 48.46], [2.95, 1.82, 48.43], [0.92, 1.82, 48.14], [2.94, 4.96, 46.98], [0.95, 4.97, 46.69], [0.47, 1.82, 46.66], [3.58, 1.82, 46.62], [0.97, 0.55, 45.95], [0.96, 3.1, 45.95], [2.88, 0.24, 45.87], [2.88, 3.4, 45.87], [0.55, 6.54, 44.1], [0.55, 3.39, 44.1], [3.29, 6.25, 44.02], [3.29, 3.68, 44.02], [1.27, 4.97, 43.34], [2.8, 4.97, 43.3], [3.29, 1.82, 43.22], [0.6, 1.82, 42.96], [3.26, 4.97, 41.83], [0.58, 4.97, 41.57], [1.06, 1.82, 41.49], [2.6, 1.82, 41.45], [0.58, 0.54, 40.77], [0.58, 3.11, 40.77], [3.32, 0.24, 40.69], [3.32, 3.4, 40.69], [0.99, 6.54, 38.91], [0.99, 3.39, 38.91], [2.9, 6.25, 38.83], [2.91, 3.68, 38.83], [0.28, 4.97, 38.15], [3.39, 4.97, 38.12], [2.9, 1.82, 38.04], [0.94, 1.82, 37.77], [2.93, 4.97, 36.65], [0.96, 4.97, 36.38], [0.48, 1.82, 36.3], [3.59, 1.82, 36.26], [0.97, 0.54, 35.59], [0.96, 3.11, 35.59], [2.87, 0.25, 35.51], [2.87, 3.4, 35.51], [0.54, 6.51, 33.75], [0.56, 3.41, 33.76], [3.27, 6.25, 33.63], [3.3, 3.71, 33.67], [1.26, 4.96, 32.96], [2.8, 4.96, 32.93], [3.33, 1.84, 32.92], [0.69, 1.84, 32.73], [3.25, 4.96, 31.45], [0.64, 4.89, 31.15], [1.12, 1.85, 31.25], [2.67, 1.88, 31.16], [0.66, 0.55, 30.55], [0.58, 3.09, 30.51], [3.44, 0.31, 30.32], [3.35, 3.41, 30.16], [1.05, 0.21, 49.1], [1.06, 9.72, 49.1], [2.91, 12.54, 49.16], [2.92, 9.96, 49.16], [0.29, 11.25, 48.47], [3.39, 11.25, 48.46], [2.95, 8.11, 48.43], [0.92, 8.11, 48.14], [2.94, 11.25, 46.98], [0.95, 11.25, 46.69], [0.47, 8.11, 46.66], [3.58, 8.11, 46.62], [0.97, 6.84, 45.95], [0.96, 9.38, 45.95], [2.88, 6.53, 45.87], [2.88, 9.69, 45.87], [0.55, 0.26, 44.1], [0.55, 9.68, 44.1], [3.29, 12.54, 44.02], [3.29, 9.97, 44.02], [1.27, 11.25, 43.34], [2.8, 11.25, 43.3], [3.29, 8.11, 43.22], [0.6, 8.11, 42.96], [3.26, 11.25, 41.83], [0.58, 11.25, 41.57], [1.06, 8.11, 41.49], [2.6, 8.11, 41.45], [0.58, 6.83, 40.77], [0.58, 9.39, 40.77], [3.32, 6.53, 40.69], [3.32, 9.69, 40.69], [0.99, 0.26, 38.91], [0.99, 9.68, 38.91], [2.9, 12.53, 38.83], [2.91, 9.97, 38.83], [0.28, 11.25, 38.15], [3.39, 11.25, 38.12], [2.9, 8.11, 38.04], [0.94, 8.11, 37.77], [2.93, 11.25, 36.65], [0.96, 11.25, 36.38], [0.48, 8.11, 36.3], [3.59, 8.11, 36.26], [0.97, 6.83, 35.59], [0.96, 9.39, 35.59], [2.87, 6.53, 35.51], [2.87, 9.68, 35.51], [0.56, 0.24, 33.74], [0.54, 9.69, 33.73], [3.29, 12.53, 33.66], [3.29, 9.99, 33.64], [1.26, 11.24, 32.97], [2.8, 11.27, 32.92], [3.25, 8.16, 32.93], [0.58, 8.05, 32.65], [3.24, 11.29, 31.45], [0.62, 11.25, 31.13], [1.02, 8.13, 31.18], [2.56, 8.19, 31.13], [0.63, 6.82, 30.42], [0.4, 9.35, 30.5], [3.45, 6.61, 30.69], [3.15, 9.78, 30.26]], "relaxed_positions_A": [[0.37, 7.54, 6.84], [4.45, 2.34, 6.95], [4.19, 12.02, 6.94], [1.03, 9.47, 7.05], [0.35, 5.51, 7.04], [2.63, 0.51, 7.75], [0.16, 10.71, 7.87], [3.23, 3.9, 8.28], [2.47, 7.94, 8.36], [1.3, 1.93, 8.58], [4.41, 5.2, 8.62], [1.28, 11.47, 9.07], [3.65, 9.9, 9.01], [2.09, 3.23, 9.44], [3.69, 6.48, 9.58], [4.49, 0.91, 9.98], [0.92, 4.5, 9.8], [2.45, 10.63, 10.1], [0.42, 7.95, 10.44], [2.88, 2.67, 10.87], [3.24, 11.9, 11.01], [1.73, 9.46, 11.15], [2.41, 6.06, 11.46], [1.9, 0.74, 11.96], [4.23, 3.88, 11.99], [0.09, 11.12, 12.45], [3.96, 7.63, 12.68], [0.93, 5.25, 13.01], [0.69, 2.04, 13.13], [2.75, 9.23, 13.41], [0.11, 6.58, 13.8], [3.37, 0.17, 14.06], [2.24, 3.74, 14.11], [1.4, 10.7, 14.27], [4.55, 1.42, 14.54], [1.29, 7.52, 14.76], [3.61, 5.85, 14.97], [2.22, 11.95, 15.19], [3.72, 2.67, 15.45], [4.56, 9.64, 15.62], [1.04, 0.63, 15.67], [2.43, 6.79, 15.93], [0.42, 4.15, 16.32], [3.01, 11.34, 16.59], [3.25, 8.12, 16.72], [1.64, 5.74, 17.05], [2.41, 2.25, 17.28], [1.9, 9.49, 17.74], [4.23, 0.06, 17.77], [0.09, 7.3, 18.23], [3.96, 3.81, 18.46], [0.93, 1.43, 18.79], [0.69, 10.79, 18.92], [2.75, 5.41, 19.19], [0.11, 2.76, 19.58], [3.37, 8.92, 19.84], [2.24, 12.49, 19.89], [1.4, 6.88, 20.06], [4.55, 10.17, 20.32], [1.29, 3.7, 20.54], [3.61, 2.03, 20.75], [2.22, 8.13, 20.97], [3.72, 11.42, 21.24], [4.56, 5.81, 21.4], [1.04, 9.38, 21.45], [2.43, 2.97, 21.71], [0.42, 0.33, 22.1], [3.01, 7.51, 22.37], [3.25, 4.3, 22.5], [1.64, 1.92, 22.83], [2.41, 11.0, 23.06], [1.9, 5.67, 23.52], [4.23, 8.81, 23.55], [0.01, 3.47, 24.06], [4.19, 0.02, 24.33], [1.04, 10.12, 24.52], [0.56, 6.84, 24.77], [2.61, 1.39, 24.87], [0.27, 11.44, 25.38], [3.18, 5.01, 25.68], [2.2, 8.52, 25.68], [1.28, 2.91, 25.84], [4.41, 6.21, 26.16], [1.42, 12.2, 26.5], [3.73, 10.59, 26.37], [2.07, 4.15, 26.82], [3.65, 7.48, 27.12], [4.18, 1.9, 26.97], [0.85, 5.36, 27.28], [2.67, 11.43, 27.55], [0.35, 9.12, 27.93], [2.89, 3.57, 28.21], [3.46, 0.18, 28.33], [2.21, 10.14, 28.58], [2.0, 7.03, 28.54], [1.6, 1.58, 28.55], [1.06, 6.5, 49.13], [1.06, 3.44, 49.13], [2.92, 6.26, 49.19], [2.92, 3.68, 49.19], [0.29, 4.97, 48.5], [3.39, 4.97, 48.49], [2.96, 1.83, 48.46], [0.92, 1.83, 48.17], [2.94, 4.97, 47.01], [0.96, 4.97, 46.72], [0.47, 1.83, 46.69], [3.59, 1.83, 46.65], [0.97, 0.55, 45.98], [0.97, 3.1, 45.98], [2.88, 0.24, 45.9], [2.88, 3.41, 45.9], [0.55, 6.55, 44.13], [0.55, 3.39, 44.13], [3.29, 6.25, 44.05], [3.3, 3.69, 44.05], [1.27, 4.97, 43.37], [2.81, 4.97, 43.33], [3.3, 1.83, 43.25], [0.61, 1.83, 42.99], [3.27, 4.97, 41.86], [0.58, 4.97, 41.6], [1.07, 1.83, 41.52], [2.61, 1.83, 41.48], [0.58, 0.54, 40.8], [0.58, 3.11, 40.8], [3.32, 0.25, 40.72], [3.32, 3.4, 40.72], [1.0, 6.55, 38.94], [1.0, 3.39, 38.94], [2.91, 6.25, 38.86], [2.91, 3.69, 38.86], [0.28, 4.97, 38.18], [3.39, 4.97, 38.15], [2.91, 1.83, 38.07], [0.94, 1.83, 37.8], [2.94, 4.97, 36.68], [0.97, 4.97, 36.41], [0.48, 1.83, 36.33], [3.6, 1.83, 36.3], [0.97, 0.55, 35.62], [0.97, 3.11, 35.62], [2.88, 0.25, 35.54], [2.88, 3.4, 35.54], [0.54, 6.52, 33.76], [0.56, 3.41, 33.77], [3.28, 6.25, 33.65], [3.3, 3.71, 33.68], [1.26, 4.96, 32.96], [2.8, 4.96, 32.94], [3.33, 1.84, 32.92], [0.69, 1.84, 32.72], [3.26, 4.96, 31.46], [0.64, 4.89, 31.15], [1.12, 1.85, 31.24], [2.67, 1.88, 31.16], [0.66, 0.55, 30.54], [0.59, 3.09, 30.49], [3.44, 0.31, 30.32], [3.35, 3.41, 30.17], [1.06, 0.21, 49.13], [1.06, 9.73, 49.13], [2.92, 12.54, 49.19], [2.92, 9.97, 49.19], [0.29, 11.26, 48.5], [3.39, 11.26, 48.49], [2.96, 8.11, 48.46], [0.92, 8.11, 48.17], [2.94, 11.25, 47.01], [0.96, 11.25, 46.72], [0.47, 8.11, 46.69], [3.59, 8.11, 46.65], [0.97, 6.84, 45.98], [0.97, 9.39, 45.98], [2.88, 6.53, 45.9], [2.88, 9.69, 45.9], [0.55, 0.26, 44.13], [0.55, 9.68, 44.13], [3.29, 12.54, 44.05], [3.3, 9.97, 44.05], [1.27, 11.26, 43.37], [2.81, 11.26, 43.33], [3.3, 8.11, 43.25], [0.61, 8.11, 42.99], [3.27, 11.26, 41.86], [0.58, 11.26, 41.6], [1.07, 8.11, 41.52], [2.61, 8.11, 41.48], [0.58, 6.83, 40.8], [0.58, 9.4, 40.8], [3.32, 6.53, 40.72], [3.32, 9.69, 40.72], [1.0, 0.26, 38.94], [1.0, 9.68, 38.94], [2.91, 12.54, 38.86], [2.91, 9.97, 38.86], [0.28, 11.26, 38.18], [3.39, 11.26, 38.15], [2.91, 8.11, 38.07], [0.94, 8.11, 37.8], [2.94, 11.26, 36.68], [0.97, 11.26, 36.41], [0.48, 8.11, 36.33], [3.6, 8.11, 36.3], [0.97, 6.83, 35.62], [0.97, 9.4, 35.62], [2.88, 6.54, 35.54], [2.88, 9.69, 35.54], [0.56, 0.25, 33.76], [0.55, 9.69, 33.75], [3.29, 12.54, 33.67], [3.3, 9.99, 33.66], [1.26, 11.25, 32.97], [2.8, 11.27, 32.93], [3.25, 8.17, 32.94], [0.58, 8.06, 32.64], [3.25, 11.3, 31.46], [0.61, 11.25, 31.16], [1.02, 8.14, 31.16], [2.57, 8.19, 31.13], [0.63, 6.83, 30.4], [0.41, 9.36, 30.48], [3.45, 6.61, 30.7], [3.15, 9.79, 30.27]], "largest_force_eV_per_A": 0.059}, "notes_on_the_results": {"warnings": ["Ag₂GeO₃'s bare levels, and so the dipole, are those of its partly filled plane, and may be far from a real surface's. So may the line-up, where the crystals hardly bond."]}, "run_times": ["structure search with the learned potential PET-MAD and D3 (224 atoms): 796 s on 16 vCPUs (AMD EPYC).", "r²SCAN+rVV10 potentials and edges of a bulk crystal in our DFT code, 2 runs (24 to 32 atoms): 7 to 10 s each on 16 vCPUs (AMD EPYC).", "HSE06 band edges of a bulk crystal in our DFT code, 2 runs (24 to 32 atoms): 6 to 21 s each on 60 vCPUs (AMD EPYC).", "r²SCAN+rVV10 relaxation of a slab in our DFT code, 7 runs (96 to 224 atoms): 68 to 400 s each on 16 vCPUs (AMD EPYC).", "r²SCAN+rVV10 single point of a slab in our DFT code, 7 runs (96 to 224 atoms): 84 to 376 s each on 16 vCPUs (Intel Xeon)."]}